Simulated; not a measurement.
{"material": "R-3m B(11-20) on Pm-3m ScF₃(110)", "family": "junctions of semiconductors and insulators", "design": {"substrate": "ScF3", "film": "B", "fit": 1}, "method": "One abrupt interface between two stoichiometric slabs in vacuum, at 0 K, with the film strained to the substrate. Indices are on the axes of each space group's standard setting. Each crystal was relaxed beforehand in r²SCAN+rVV10 in VASP. The learned potential PET-MAD ranked its faces and endings, and with D3 chose the arrangement, and but for magnetic metals and some other magnets set the film's thinning and inner displacements and each slab's far face, which DFT holds as they are. r²SCAN+rVV10 in our DFT code (PAW, 480 eV, dipole correction) relaxed up to 6 Å on each side of the interface, and the same atoms of each slab alone, for up to three pairs of endings. The values are those of the pair with the highest work of separation less the cost of its two cuts, which is the potential's less what the bare slabs gain in DFT. Band edges are those of the unstrained bulk crystals in HSE06, plus any spin–orbit shift from r²SCAN in VASP, lined up by the atoms' potentials in each slab's middle, and followed to the interface along any field there.", "check_against_measurements": {"summary": "The valence offsets were compared with published measurements on 103 pairs, whatever face was measured, and the conduction offsets on 40, many of them derived from measured gaps. They were 0.91 and 0.93 eV off (root mean square). Half of the valence offsets were within 0.38 eV, but 19 missed by over 1 eV, and the worst by 3.9 eV. Sorted afterwards, those with a face that is said to be made neutral by a partly filled plane, or with a warning of a field, did no better than predicting no change, and those with a gap of over 6 eV were about 1.2 eV off. The work and the dipole are unchecked. About a fifth of the library was added after this comparison: most of its magnets, ordered alloys and semimetals, every crystal of over 24 atoms, and those with Pr, Nd or a noble gas.", "properties": {"valence offset": {"bar": "missed, with a mean error in a change of 0.92 eV, against a bar of 0.35 and 1.76 for predicting no change", "least_change_taken_as_resolved": "0.95 eV"}, "conduction offset": {"bar": "missed, with a mean error in a change of 0.70 eV, against a bar of 0.35 and 1.42 for predicting no change", "least_change_taken_as_resolved": "0.95 eV"}}}, "known_limit": "Our DFT code often warns that a k-mesh, which is shifted off Γ, lacks the crystal's symmetry. For 107 bulk crystals with that warning, the HSE06 gaps were within 0.1 eV of VASP's. Its effect on the slabs is untested.", "warnings": ["Nothing tests how far the two crystals would react in time, or whether this interface could be grown. Other faces, endings or oxygen contents can give very different values."], "caution": "Some of these results are doubtful; see the notes after them.", "substrate": {"formula": "ScF3", "space_group": "Pm-3m", "lattice_lengths_A": [4.032, 4.032, 4.032], "face": "(110)", "cells_in_the_ending": 1, "outer_planes_before_relaxing": "F, ScF at 1.4 Å, F₂ at 2.9 Å (the cut goes through a plane of F₂, and leaves it partly filled, with F)", "on_the_relaxed_bare_face": "each element's outermost atom lies at a depth of 0.0 Å for F and 1.8 Å for Sc", "hse06_gap_eV": 8.79, "r2scan_rvv10_gap_without_spin_orbit_coupling_eV": 6.98, "spin_orbit_coupling_included": false, "bare_ionisation_energy_eV": 12.95, "bare_electron_affinity_eV": 4.16}, "film": {"formula": "B", "space_group": "R-3m", "lattice_lengths_A": [4.896, 4.896, 12.508], "face": "(11-20)", "cells_in_the_ending": 1, "outer_planes_before_relaxing": "B₂, B₂ at 0.6 Å, B₄ at 1.4 Å, B₄ at 2.4 Å (the cut goes through a plane of B₄, and leaves it partly filled, with B₂)", "note": "The lattice lengths are the unstrained crystal's, and the bare levels the strained film's.", "hse06_gap_eV": 2.05, "r2scan_rvv10_gap_without_spin_orbit_coupling_eV": 1.59, "spin_orbit_coupling_included": false, "bare_ionisation_energy_eV": 4.0, "bare_electron_affinity_eV": 1.95}, "fit": "2 cells of B(11-20) on 3 of ScF₃(110), with [2-201] along [1-11], in 69.0 Å² and 252 atoms; the film is strained by +0.9% and −3.3% in the plane and +0.1% along its normal", "values": {"valence_offset_eV": 7.39, "conduction_offset_eV": 0.65, "work_of_separation_J_per_m2": 1.2, "shortest_distance_across_A": 1.46, "interface_dipole_eV": -1.57, "alignment": "staggered (type II), with the lower conduction edge in ScF₃ and the higher valence edge in B"}, "standard_errors": {}, "definitions": {"valence_offset_eV": "The film's valence edge less the substrate's.", "conduction_offset_eV": "The film's conduction edge less the substrate's.", "work_of_separation_J_per_m2": "The energy to part the interface into two relaxed slabs, with the film still strained.", "shortest_distance_across_A": "The shortest distance between an atom of the substrate and one of the film.", "interface_dipole_eV": "How far joining raises the film's levels against the substrate's, from where a common vacuum level puts them."}, "search": ["the learned potential PET-MAD, with D3's dispersion, relaxed 32 placings, and has a work of separation of 1.73 J/m² for this one", "ScF₃ ends, before relaxing and in one cell of its face, in F, ScF at 1.4 Å, F₂ at 2.9 Å (the cut goes through a plane of F₂, and leaves it partly filled, with F)", "B ends, before relaxing and in one cell of its face, in B₂, B₂ at 0.6 Å, B₄ at 1.4 Å, B₄ at 2.4 Å (the cut goes through a plane of B₄, and leaves it partly filled, with B₂)"], "other_endings": [], "bonding": "shortest distance across 1.46 Å (B–F, the film's atom first); contacts within 1.17 times their covalent radii and 0.7 Å of both atoms' shortest: B–F 5.8 per nm² at 1.46–1.48 Å, B–Sc 2.9 per nm² at 2.28–2.44 Å", "structure": {"cell_A": [[4.032, 5.701, 0.0], [-8.063, 5.701, 0.0], [0.0, 0.0, 51.2]], "symbols": "F Sc F F F Sc F F F Sc F F F Sc F F F Sc F F F Sc F F F Sc F F F Sc F F F Sc F F F Sc F F F Sc F F F Sc F F F Sc F F F Sc F F F Sc F F F Sc F F F Sc F F F Sc F F F Sc F F F Sc F F F Sc F F B B B B B B B B B B B B B B B B B B B B B B B B B B B B B B B B B B B B B B B B B B B B B B B B B B B B B B B B B B B B B B B B B B B B B B B B B B B B B B B B B B B B B B B B B B B B B B B B B B B B B B B B B B B B B B B B B B B B B B B B B B B B B B B B B B B B B B B B B B B B B B B B B B B B B B B B B B B B B B B B B B B B B B B B", "substrate_atoms": 84, "positions_from_the_learned_potential_A": [[-4.03, 6.42, 6.77], [-4.03, 5.71, 8.46], [-2.01, 5.47, 8.49], [-4.03, 9.79, 9.69], [-4.03, 7.08, 9.87], [-4.03, 8.56, 11.25], [-2.01, 8.55, 11.28], [-4.03, 7.13, 12.67], [-4.03, 9.98, 12.67], [-4.03, 5.7, 14.09], [-2.02, 5.7, 14.09], [-4.03, 9.98, 15.52], [-4.03, 7.13, 15.52], [-4.03, 8.55, 16.94], [-2.02, 8.55, 16.94], [-4.03, 7.13, 18.37], [-4.03, 9.98, 18.37], [-4.03, 5.7, 19.79], [-2.02, 5.7, 19.79], [-4.03, 9.98, 21.22], [-4.03, 7.13, 21.22], [-4.03, 8.52, 22.63], [-2.02, 8.56, 22.66], [-4.13, 7.06, 24.1], [-3.92, 9.9, 24.15], [-3.85, 5.52, 25.46], [-1.97, 6.14, 25.68], [-4.35, 6.79, 26.99], [-0.0, 0.72, 6.77], [0.01, 0.01, 8.46], [-6.04, 5.47, 8.49], [-0.0, 4.08, 9.69], [0.0, 1.38, 9.87], [0.0, 2.85, 11.25], [-6.04, 8.55, 11.28], [0.0, 1.43, 12.67], [0.0, 4.28, 12.67], [0.0, 0.0, 14.09], [-6.05, 5.7, 14.09], [0.0, 4.28, 15.52], [-0.0, 1.43, 15.52], [-0.0, 2.85, 16.94], [2.02, 2.85, 16.94], [-0.0, 1.43, 18.37], [-0.0, 4.28, 18.37], [0.0, 0.0, 19.79], [-6.05, 5.7, 19.79], [0.0, 4.28, 21.22], [-0.0, 1.43, 21.22], [0.01, 2.89, 22.58], [2.02, 3.02, 22.69], [0.26, 1.45, 23.95], [-0.07, 4.33, 24.15], [3.85, 5.81, 25.28], [-5.88, 4.51, 25.91], [2.99, 4.75, 26.91], [-0.0, 6.42, 6.77], [0.01, 5.71, 8.46], [2.02, 5.47, 8.49], [-4.03, 4.08, 9.69], [0.0, 7.08, 9.87], [-4.03, 2.85, 11.25], [-2.01, 2.85, 11.28], [0.0, 7.13, 12.67], [-4.03, 4.28, 12.67], [-0.0, 5.7, 14.09], [2.02, 5.7, 14.09], [-4.03, 4.28, 15.52], [-0.0, 7.13, 15.52], [-4.03, 2.85, 16.94], [-2.02, 2.85, 16.94], [-0.0, 7.13, 18.37], [-4.03, 4.28, 18.37], [-0.0, 5.7, 19.79], [2.02, 5.7, 19.79], [-4.03, 4.28, 21.22], [-0.0, 7.13, 21.22], [-0.01, 8.53, 22.58], [-2.0, 2.77, 22.73], [-0.18, 7.19, 24.12], [-3.93, 4.28, 23.97], [-0.03, 5.77, 25.51], [1.9, 6.19, 25.15], [-0.31, 4.12, 26.89], [-2.42, 2.15, 44.43], [-7.07, 6.55, 44.42], [-3.91, 10.97, 43.89], [-1.55, 3.43, 43.89], [-1.4, 1.92, 43.09], [-0.03, 1.09, 43.09], [-6.46, 7.6, 43.06], [1.0, 6.81, 43.06], [-1.42, 3.46, 42.22], [-4.05, 10.95, 42.21], [1.61, 3.44, 42.21], [1.0, 5.26, 42.21], [-7.07, 6.63, 41.66], [-2.42, 2.09, 41.66], [0.03, 3.89, 41.58], [2.58, 4.82, 41.58], [-5.46, 9.04, 40.7], [0.0, 5.36, 40.7], [1.61, 6.01, 40.7], [0.99, 2.7, 40.7], [2.62, 4.84, 39.84], [-0.02, 3.87, 39.84], [-2.42, 2.08, 39.71], [-7.06, 6.63, 39.72], [1.0, 5.2, 39.26], [1.61, 3.51, 39.27], [-4.05, 10.98, 39.13], [-1.41, 3.42, 39.13], [-1.41, 1.93, 38.27], [-0.01, 1.08, 38.26], [-6.45, 7.45, 38.26], [0.99, 6.96, 38.26], [-1.41, 3.42, 37.4], [-4.05, 10.98, 37.4], [1.61, 3.51, 37.26], [1.0, 5.2, 37.27], [-7.07, 6.63, 36.81], [-2.42, 2.08, 36.82], [-0.02, 3.86, 36.68], [2.62, 4.85, 36.68], [-5.44, 9.05, 35.82], [-0.01, 5.35, 35.82], [1.61, 6.02, 35.81], [0.99, 2.69, 35.82], [2.62, 4.85, 34.95], [-0.02, 3.86, 34.95], [-2.42, 2.08, 34.81], [-7.06, 6.63, 34.82], [1.0, 5.2, 34.37], [1.61, 3.51, 34.37], [-4.05, 10.98, 34.23], [-1.41, 3.42, 34.23], [-1.41, 1.93, 33.37], [-0.01, 1.08, 33.37], [-6.45, 7.45, 33.37], [0.99, 6.96, 33.37], [-1.41, 3.42, 32.5], [-4.05, 10.98, 32.5], [1.61, 3.51, 32.36], [1.0, 5.2, 32.37], [-7.08, 6.62, 31.93], [-2.41, 2.08, 31.92], [-0.02, 3.87, 31.78], [2.62, 4.84, 31.79], [-5.46, 9.05, 30.93], [-0.0, 5.37, 30.92], [1.62, 6.02, 30.93], [0.98, 2.71, 30.93], [2.6, 4.82, 30.05], [0.01, 3.89, 30.04], [-2.41, 2.1, 29.94], [-7.08, 6.62, 30.0], [1.01, 5.27, 29.42], [1.6, 3.45, 29.43], [-4.03, 10.95, 29.42], [-1.43, 3.46, 29.36], [-1.36, 1.94, 28.5], [-0.0, 1.05, 28.54], [-6.49, 7.56, 28.6], [1.0, 6.85, 28.52], [-1.44, 3.56, 27.62], [-3.97, 10.89, 27.73], [-7.1, 6.62, 27.12], [-2.43, 2.22, 27.22], [-6.46, 5.0, 44.43], [-3.04, 3.7, 44.42], [0.12, 8.12, 43.89], [-5.58, 6.28, 43.89], [-5.43, 4.77, 43.09], [-4.07, 3.94, 43.09], [-2.43, 4.75, 43.06], [-3.03, 9.66, 43.06], [-5.45, 6.31, 42.22], [-0.02, 8.1, 42.21], [-2.42, 6.29, 42.21], [-3.04, 8.11, 42.21], [-3.04, 3.77, 41.66], [-6.45, 4.94, 41.66], [-4.01, 6.74, 41.58], [-1.45, 7.67, 41.58], [-1.42, 6.19, 40.7], [-4.03, 8.21, 40.7], [-2.42, 8.86, 40.7], [-3.04, 5.55, 40.7], [-1.41, 7.69, 39.84], [-4.05, 6.72, 39.84], [-6.46, 4.93, 39.71], [-3.03, 3.78, 39.72], [-3.04, 8.05, 39.26], [-2.42, 6.36, 39.27], [-0.02, 8.13, 39.13], [-5.45, 6.27, 39.13], [-5.44, 4.78, 38.27], [-4.04, 3.93, 38.26], [-2.42, 4.6, 38.26], [-3.04, 9.82, 38.26], [-5.45, 6.27, 37.4], [-0.02, 8.13, 37.4], [-2.42, 6.36, 37.26], [-3.03, 8.05, 37.27], [-3.04, 3.78, 36.81], [-6.45, 4.93, 36.82], [-4.05, 6.71, 36.68], [-1.41, 7.7, 36.68], [-1.41, 6.2, 35.82], [-4.04, 8.2, 35.82], [-2.42, 8.87, 35.81], [-3.04, 5.54, 35.82], [-1.41, 7.7, 34.95], [-4.05, 6.71, 34.95], [-6.46, 4.93, 34.81], [-3.03, 3.78, 34.82], [-3.04, 8.05, 34.37], [-2.42, 6.36, 34.37], [-0.02, 8.13, 34.23], [-5.45, 6.27, 34.23], [-5.44, 4.78, 33.37], [-4.04, 3.93, 33.37], [-2.42, 4.6, 33.37], [-3.04, 9.82, 33.37], [-5.45, 6.27, 32.5], [-0.02, 8.13, 32.5], [-2.42, 6.36, 32.36], [-3.03, 8.05, 32.37], [-3.04, 3.76, 31.92], [-6.44, 4.94, 31.93], [-4.05, 6.72, 31.79], [-1.41, 7.68, 31.79], [-1.43, 6.19, 30.93], [-4.03, 8.22, 30.94], [-2.41, 8.85, 30.94], [-3.04, 5.55, 30.93], [-1.45, 7.66, 30.06], [-4.02, 6.75, 30.07], [-6.44, 4.96, 30.0], [-3.05, 3.75, 29.95], [-3.03, 8.12, 29.44], [-2.43, 6.3, 29.43], [-0.04, 8.1, 29.38], [-5.46, 6.33, 29.44], [-5.42, 4.82, 28.61], [-4.07, 3.94, 28.52], [-2.45, 4.72, 28.59], [-2.98, 9.7, 28.62], [-5.51, 6.4, 27.75], [0.1, 8.14, 27.68], [-3.08, 3.78, 27.08], [-6.37, 4.98, 27.2]], "relaxed_positions_A": [[-4.03, 6.42, 6.77], [-4.03, 5.71, 8.46], [-2.01, 5.47, 8.49], [-4.03, 9.79, 9.69], [-4.03, 7.08, 9.87], [-4.03, 8.56, 11.25], [-2.01, 8.55, 11.28], [-4.03, 7.13, 12.67], [-4.03, 9.98, 12.67], [-4.03, 5.7, 14.09], [-2.02, 5.7, 14.09], [-4.03, 9.98, 15.52], [-4.03, 7.13, 15.52], [-4.03, 8.55, 16.94], [-2.02, 8.55, 16.94], [-4.03, 7.13, 18.37], [-4.03, 9.98, 18.37], [-4.03, 5.7, 19.79], [-2.02, 5.7, 19.79], [-4.03, 9.98, 21.22], [-4.03, 7.13, 21.22], [-4.03, 8.5, 22.69], [-2.02, 8.55, 22.6], [-4.09, 7.03, 24.07], [-3.93, 9.91, 24.13], [-3.9, 5.47, 25.52], [-1.98, 6.07, 25.57], [-4.35, 6.82, 26.95], [-0.0, 0.72, 6.77], [0.01, 0.01, 8.46], [-6.04, 5.47, 8.49], [-0.0, 4.08, 9.69], [0.0, 1.38, 9.87], [0.0, 2.85, 11.25], [-6.04, 8.55, 11.28], [0.0, 1.43, 12.67], [0.0, 4.28, 12.67], [0.0, 0.0, 14.09], [-6.05, 5.7, 14.09], [0.0, 4.28, 15.52], [0.0, 1.43, 15.52], [0.0, 2.85, 16.94], [2.02, 2.85, 16.94], [0.0, 1.43, 18.37], [0.0, 4.28, 18.37], [0.0, 0.0, 19.79], [-6.05, 5.7, 19.79], [0.0, 4.28, 21.22], [0.0, 1.43, 21.22], [0.01, 2.89, 22.63], [2.02, 2.97, 22.65], [0.14, 1.36, 23.85], [0.01, 4.34, 24.14], [3.81, 5.81, 25.32], [-5.88, 4.51, 25.89], [2.97, 4.73, 26.9], [-0.0, 6.42, 6.77], [0.01, 5.71, 8.46], [2.02, 5.47, 8.49], [-4.03, 4.08, 9.69], [0.0, 7.08, 9.87], [-4.03, 2.85, 11.25], [-2.01, 2.85, 11.28], [0.0, 7.13, 12.67], [-4.03, 4.28, 12.67], [0.0, 5.7, 14.09], [2.02, 5.7, 14.09], [-4.03, 4.28, 15.52], [0.0, 7.13, 15.52], [-4.03, 2.85, 16.94], [-2.02, 2.85, 16.94], [0.0, 7.13, 18.37], [-4.03, 4.28, 18.37], [0.0, 5.7, 19.79], [2.02, 5.7, 19.79], [-4.03, 4.28, 21.22], [0.0, 7.13, 21.22], [-0.01, 8.53, 22.63], [-2.01, 2.82, 22.7], [-0.18, 7.14, 24.08], [-3.98, 4.31, 23.94], [-0.04, 5.76, 25.55], [1.87, 6.33, 25.29], [-0.3, 4.11, 26.85], [-2.43, 2.18, 44.48], [-7.08, 6.58, 44.48], [-3.92, 11.0, 43.94], [-1.56, 3.46, 43.94], [-1.41, 1.95, 43.14], [-0.04, 1.12, 43.14], [-6.47, 7.63, 43.12], [0.99, 6.84, 43.11], [-1.43, 3.49, 42.27], [-4.06, 10.98, 42.27], [1.6, 3.47, 42.26], [0.99, 5.29, 42.26], [-7.08, 6.65, 41.71], [-2.43, 2.11, 41.71], [0.02, 3.92, 41.64], [2.57, 4.84, 41.63], [-5.47, 9.07, 40.76], [-0.01, 5.39, 40.76], [1.61, 6.04, 40.75], [0.98, 2.73, 40.76], [2.61, 4.87, 39.9], [-0.03, 3.9, 39.9], [-2.43, 2.11, 39.77], [-7.07, 6.66, 39.77], [0.99, 5.23, 39.32], [1.6, 3.53, 39.32], [-4.06, 11.01, 39.18], [-1.42, 3.45, 39.18], [-1.42, 1.96, 38.32], [-0.02, 1.1, 38.32], [-6.46, 7.48, 38.32], [0.99, 6.99, 38.32], [-1.42, 3.45, 37.46], [-4.06, 11.01, 37.45], [1.6, 3.53, 37.32], [0.99, 5.23, 37.32], [-7.08, 6.66, 36.87], [-2.43, 2.11, 36.87], [-0.03, 3.89, 36.74], [2.61, 4.88, 36.73], [-5.45, 9.08, 35.87], [-0.02, 5.38, 35.87], [1.6, 6.05, 35.87], [0.99, 2.72, 35.87], [2.61, 4.88, 35.01], [-0.03, 3.89, 35.0], [-2.43, 2.11, 34.87], [-7.07, 6.66, 34.87], [0.99, 5.23, 34.42], [1.6, 3.53, 34.42], [-4.06, 11.01, 34.29], [-1.42, 3.45, 34.28], [-1.42, 1.96, 33.42], [-0.02, 1.1, 33.42], [-6.46, 7.48, 33.42], [0.99, 6.99, 33.42], [-1.42, 3.45, 32.56], [-4.06, 11.01, 32.56], [1.6, 3.53, 32.42], [0.99, 5.23, 32.42], [-7.08, 6.65, 31.97], [-2.44, 2.11, 31.97], [-0.03, 3.89, 31.83], [2.61, 4.87, 31.83], [-5.46, 9.08, 30.96], [-0.02, 5.39, 30.96], [1.6, 6.04, 30.96], [0.98, 2.73, 30.97], [2.59, 4.86, 30.07], [0.0, 3.91, 30.08], [-2.43, 2.13, 29.97], [-7.08, 6.64, 30.0], [1.0, 5.29, 29.47], [1.6, 3.47, 29.46], [-4.04, 10.98, 29.42], [-1.42, 3.48, 29.37], [-1.36, 1.96, 28.51], [-0.0, 1.07, 28.54], [-6.49, 7.6, 28.6], [0.97, 6.89, 28.53], [-1.41, 3.61, 27.65], [-3.98, 10.9, 27.73], [-7.09, 6.64, 27.08], [-2.4, 2.26, 27.23], [-6.46, 5.03, 44.48], [-3.05, 3.73, 44.48], [0.11, 8.15, 43.94], [-5.59, 6.31, 43.94], [-5.44, 4.8, 43.14], [-4.07, 3.97, 43.14], [-2.44, 4.78, 43.12], [-3.04, 9.69, 43.11], [-5.46, 6.34, 42.27], [-0.02, 8.13, 42.27], [-2.43, 6.32, 42.26], [-3.05, 8.14, 42.26], [-3.05, 3.8, 41.71], [-6.46, 4.96, 41.71], [-4.02, 6.77, 41.64], [-1.46, 7.69, 41.63], [-1.43, 6.22, 40.76], [-4.04, 8.24, 40.76], [-2.43, 8.89, 40.75], [-3.05, 5.58, 40.76], [-1.42, 7.72, 39.9], [-4.06, 6.75, 39.9], [-6.46, 4.96, 39.77], [-3.04, 3.81, 39.77], [-3.04, 8.08, 39.32], [-2.43, 6.38, 39.32], [-0.03, 8.16, 39.18], [-5.45, 6.3, 39.18], [-5.45, 4.81, 38.32], [-4.05, 3.96, 38.32], [-2.43, 4.62, 38.32], [-3.05, 9.84, 38.32], [-5.45, 6.3, 37.46], [-0.03, 8.16, 37.45], [-2.43, 6.39, 37.32], [-3.04, 8.08, 37.32], [-3.04, 3.8, 36.87], [-6.46, 4.96, 36.87], [-4.06, 6.74, 36.74], [-1.42, 7.73, 36.73], [-1.42, 6.23, 35.87], [-4.05, 8.23, 35.87], [-2.43, 8.9, 35.87], [-3.05, 5.57, 35.87], [-1.42, 7.73, 35.01], [-4.06, 6.74, 35.0], [-6.46, 4.96, 34.87], [-3.04, 3.81, 34.87], [-3.04, 8.08, 34.42], [-2.43, 6.38, 34.42], [-0.03, 8.16, 34.29], [-5.45, 6.3, 34.28], [-5.45, 4.81, 33.42], [-4.05, 3.96, 33.42], [-2.43, 4.62, 33.42], [-3.05, 9.84, 33.42], [-5.45, 6.3, 32.56], [-0.03, 8.16, 32.56], [-2.43, 6.39, 32.42], [-3.04, 8.08, 32.42], [-3.04, 3.79, 31.96], [-6.46, 4.97, 31.97], [-4.06, 6.75, 31.83], [-1.42, 7.72, 31.84], [-1.42, 6.23, 30.97], [-4.04, 8.25, 30.97], [-2.42, 8.89, 30.99], [-3.04, 5.59, 30.96], [-1.44, 7.71, 30.1], [-4.03, 6.78, 30.09], [-6.45, 4.99, 30.01], [-3.04, 3.79, 29.97], [-3.03, 8.15, 29.48], [-2.44, 6.35, 29.47], [-0.05, 8.15, 29.38], [-5.46, 6.36, 29.43], [-5.43, 4.85, 28.59], [-4.06, 3.99, 28.53], [-2.41, 4.78, 28.6], [-3.0, 9.72, 28.63], [-5.53, 6.42, 27.74], [0.11, 8.19, 27.7], [-3.05, 3.79, 27.07], [-6.39, 4.99, 27.2]], "largest_force_eV_per_A": 0.065}, "notes_on_the_results": {"warnings": ["ScF₃'s bare levels, and so the dipole, are those of its partly filled plane, and may be far from a real surface's. So may the line-up, where the crystals hardly bond.", "The slab of B carries a field, by which its levels are put 0.12 eV higher at the interface than in its middle. The values are less sure for that.", "Alone, the slab of B has states deep in its gap, as a face that isn't fully reconstructed does. Its bare levels, the dipole and the work may therefore be far from a real surface's, and so may the line-up where the crystals hardly bond.", "The joined cell has next to no gap in r²SCAN, so the offsets depend on how the states there are filled.", "The joined cell has rearranged, moving an atom of F in ScF₃ by 3.0 Å, and another search could end elsewhere.", "The crystals have begun to react or mix, and the values include that. These atoms have lost at least half of their shortest bonds to their own crystal, and are bonded to the other: 1 F of ScF₃ (from Sc to B).", "Alone, the slab of ScF₃ has rearranged, moving an atom of F by 1.5 Å. Its bare levels are that slab's, and the work is measured against it."]}, "run_times": ["structure search with the learned potential PET-MAD and D3 (252 atoms): 775 s on 16 vCPUs (AMD EPYC).", "r²SCAN+rVV10 potentials and edges of a bulk crystal in our DFT code, 2 runs (4 to 12 atoms): 4 to 6 s each on 16 vCPUs (AMD EPYC).", "HSE06 band edges of a bulk crystal in our DFT code, 2 runs (4 to 12 atoms): 5 to 7 s each on 16 vCPUs (AMD EPYC, Intel Xeon).", "r²SCAN+rVV10 relaxation of a slab in our DFT code, 3 runs (84 to 252 atoms): 75 to 384 s each on 16 vCPUs (AMD EPYC, Intel Xeon).", "r²SCAN+rVV10 single point of a slab in our DFT code, 3 runs (84 to 252 atoms): 29 to 183 s each on 16 vCPUs (AMD EPYC)."]}